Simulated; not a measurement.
{"material": "P6/mmm YSi₂(11-20) on R-3m SmSI(0001)", "family": "metals on semiconductors and insulators", "design": {"substrate": "SmSI", "film": "YSi2 P6/mmm", "fit": 1}, "method": "One abrupt interface between two stoichiometric slabs in vacuum, at 0 K, with the film strained to the substrate. Indices are on the axes of each space group's standard setting. Each crystal was relaxed beforehand in r²SCAN+rVV10 in VASP. The learned potential PET-MAD ranked its faces and endings, and with D3 chose the arrangement, and but for magnetic metals and some other magnets set the film's thinning and inner displacements and each slab's far face, which DFT holds as they are. r²SCAN+rVV10 in our DFT code (PAW, 480 eV, dipole correction) relaxed up to 6 Å on each side of the interface, and the same atoms of each slab alone, for up to three pairs of endings. The values are those of the pair with the highest work of separation less the cost of its two cuts, which is the potential's less what the bare slabs gain in DFT. Band edges are those of the unstrained bulk crystals in HSE06, plus any spin–orbit shift from r²SCAN in VASP, lined up by the atoms' potentials in each slab's middle, and followed to the interface along any field there.", "check_against_measurements": {"summary": "The barriers were compared with published measurements on 249 pairs, whatever face was measured and with a pair's two barriers related by its measured gap, and were 0.45 eV off for electrons and 0.53 for holes (root mean square), with the largest misses on wide gaps. Their differences between two substrates under one metal beat predicting none, though for electrons only narrowly without the gaps of over 5 eV, but those between two metals on one substrate didn't: they were 0.44 eV off against 0.38, though 70% of those measured at 0.2 eV or more had the right sign. The works were compared with those of 62 pairs, mostly from liquid drops on ceramics or glass and then raised by 28% (the median by which the solid metals' calculated surface energies exceed their liquids' measured surface tensions), and were 0.76 J/m² too high on average, most of all on nitrides, SiC and diamond, and their differences were worse than predicting none (1.04 against 0.54 J/m²). The dipole is unchecked. Where two metals' barriers were calculated to differ by 0.65 eV or more, the measured difference was typically a third of that, so a ranking of metals is the calculation's, and may not hold in real contacts. The 25 electron barriers that were calculated at 0.6 eV or less, with 1.5 eV or more for holes, were 0.5 eV too low on average. About a fifth of the library was added after this comparison: most of its magnets, ordered alloys and semimetals, every crystal of over 24 atoms, and those with Pr, Nd or a noble gas. Eleven electron barriers with those metals, seven of them Cr's, were then 0.77 eV off, or 0.43 without Cr on BN, which was 2.2 eV too low. Three more were stopped unfinished.", "properties": {"electron barrier": {"bar": "missed, with an error in a change of substrate of 0.63 eV, against a bar of 0.40 and 1.31 for predicting no change", "least_change_taken_as_resolved": "0.65 eV"}, "hole barrier": {"bar": "missed, with an error in a change of substrate of 0.80 eV, against a bar of 0.40 and 1.71 for predicting no change", "least_change_taken_as_resolved": "0.8 eV"}}, "failed": {"a barrier's change between two metals on one substrate": "an error of 0.44 eV, against a bar of 0.40 and 0.38 for predicting no change", "work of separation": "an error in a change of 1.04 J/m², against a bar of 0.45 and 0.54 for predicting no change"}}, "known_limit": "Against measurements of liquid metals on crystals with a gap, this method's works of separation did worse than predicting no change. They are those of ideal, clean faces, and can be many times the measured ones, above all on diamond, SiC and nitrides. Where our DFT code holds a lanthanide's 4f shell in the core, it uses pslibrary's PAW files with an added f projector. That projector was set by agreement with VASP, so a repeat in VASP isn't wholly independent.", "warnings": ["The 4f electrons of Sm are held in the core, as for a trivalent atom, by pslibrary's PAW files with an added f projector that was set by agreement with VASP.", "Nothing tests how far the two crystals would react in time, or whether this interface could be grown. Other faces, endings or oxygen contents can give very different values."], "substrate": {"formula": "SmSI", "space_group": "R-3m", "lattice_lengths_A": [4.557, 4.557, 32.732], "face": "(0001)", "cells_in_the_ending": 1, "outer_planes_before_relaxing": "I, Sm at 2.0 Å, S at 2.8 Å", "on_the_relaxed_bare_face": "each element's outermost atom lies at a depth of 0.0 Å for I, 2.0 Å for Sm and 2.8 Å for S", "hse06_gap_eV": 3.18, "r2scan_rvv10_gap_without_spin_orbit_coupling_eV": 2.68, "spin_orbit_coupling_included": true, "bare_ionisation_energy_eV": 6.58, "bare_electron_affinity_eV": 3.41}, "film": {"formula": "YSi2", "space_group": "P6/mmm", "lattice_lengths_A": [4.067, 4.067, 3.975], "face": "(11-20)", "cells_in_the_ending": 1, "outer_planes_before_relaxing": "YSi₂, YSi₂ at 2.0 Å", "on_the_relaxed_bare_face": "each element's outermost atom lies at a depth of 0.0 Å for Si and 0.3 Å for Y", "note": "The lattice lengths are the unstrained crystal's, and the bare levels the strained film's.", "bare_work_function_eV": 3.82}, "fit": "2 cells of YSi₂(11-20) on 3 of SmSI(0001), with [1-101] along [10-10], in 53.9 Å² and 72 atoms; the film is strained by −0.7% and −3.0% in the plane and +2.6% along its normal", "values": {"electron_barrier_eV": 0.41, "hole_barrier_eV": 2.76, "work_of_separation_J_per_m2": 0.32, "shortest_distance_across_A": 3.41, "interface_dipole_eV": -0.0}, "standard_errors": {}, "definitions": {"electron_barrier_eV": "The substrate's conduction edge less the Fermi level.", "hole_barrier_eV": "The Fermi level less the substrate's valence edge.", "work_of_separation_J_per_m2": "The energy to part the interface into two relaxed slabs, with the film still strained.", "shortest_distance_across_A": "The shortest distance between an atom of the substrate and one of the film.", "interface_dipole_eV": "How far joining raises the film's levels against the substrate's, from where a common vacuum level puts them."}, "search": ["the learned potential PET-MAD, with D3's dispersion, relaxed 32 placings, and has a work of separation of 0.43 J/m² for this one", "SmSI ends, before relaxing and in one cell of its face, in I, Sm at 2.0 Å, S at 2.8 Å", "YSi₂ ends, before relaxing and in one cell of its face, in YSi₂, YSi₂ at 2.0 Å", "the potential has no spin, and was given Y in place of Sm"], "other_endings": [], "bonding": "shortest distance across 3.41 Å (Y–I, the film's atom first); contacts within 1.17 times their covalent radii and 0.7 Å of both atoms' shortest: Y–I 3.7 per nm² at 3.41–3.45 Å", "structure": {"cell_A": [[0.0, 7.892, 0.0], [-6.835, -3.946, 0.0], [0.0, 0.0, 44.8]], "symbols": "I Sm S S Sm I I Sm S S Sm I I Sm S S Sm I I Sm S S Sm I I Sm S S Sm I I Sm S S Sm I Y Si Si Y Si Si Y Si Si Y Si Si Y Si Si Y Si Si Y Si Si Y Si Si Y Si Si Y Si Si Y Si Si Y Si Si", "substrate_atoms": 36, "positions_from_the_learned_potential_A": [[-2.28, 3.95, 6.57], [-4.56, 2.63, 8.51], [-2.28, 1.32, 9.23], [-4.56, 2.63, 11.24], [-2.28, 1.32, 12.0], [-4.56, 0.0, 14.0], [-4.56, 2.63, 17.32], [-2.28, 1.32, 19.32], [-4.56, 0.0, 20.08], [-2.32, 1.3, 22.16], [-2.25, 3.94, 22.76], [-4.6, 2.74, 24.8], [-4.56, 0.0, 6.57], [-0.0, 2.63, 8.51], [-4.56, -2.63, 9.23], [-0.0, 2.63, 11.24], [-4.56, 5.26, 12.0], [-6.84, 3.95, 14.0], [-0.0, 2.63, 17.32], [-4.56, 5.26, 19.32], [-6.84, 3.95, 20.08], [-4.53, 5.26, 22.11], [-4.6, -0.03, 22.76], [-6.82, -1.31, 24.72], [-0.0, 0.0, 6.57], [-2.28, -1.32, 8.51], [-6.83, 1.32, 9.23], [-2.28, 6.58, 11.24], [-0.0, 5.26, 12.0], [-2.28, 3.95, 14.0], [-2.28, 6.58, 17.32], [-0.0, 5.26, 19.32], [-2.28, 3.95, 20.08], [-6.82, 1.34, 22.11], [-6.83, -3.91, 22.77], [-2.21, 6.49, 24.8], [-3.39, 0.59, 37.96], [-6.21, 1.54, 38.23], [-3.98, 5.57, 38.23], [-5.09, 3.55, 36.13], [-4.5, -1.42, 36.12], [-5.68, 0.62, 36.12], [-3.38, 0.59, 34.04], [-6.22, 1.57, 34.07], [-3.96, 5.53, 34.07], [-5.09, 3.55, 32.03], [-4.5, -1.39, 32.02], [-5.66, 0.61, 32.02], [-3.38, 0.59, 29.92], [-6.22, 1.55, 29.96], [-3.98, 5.55, 29.96], [-5.07, 3.51, 28.01], [-4.56, -1.45, 27.88], [-5.75, 0.6, 27.88], [-6.8, -1.38, 37.96], [-2.79, 3.51, 38.23], [-0.56, 7.54, 38.23], [-1.68, 5.52, 36.13], [-1.08, 0.56, 36.12], [-2.27, 2.6, 36.12], [-6.8, -1.38, 34.04], [-2.81, 3.54, 34.07], [-0.54, 7.5, 34.07], [-1.67, 5.52, 32.03], [-1.11, 0.57, 32.02], [-2.26, 2.57, 32.02], [-6.8, -1.38, 30.02], [-2.79, 3.53, 29.96], [-0.54, 7.53, 29.96], [-1.71, 5.58, 28.01], [-1.03, 0.59, 27.88], [-2.21, 2.64, 27.88]], "relaxed_positions_A": [[-2.28, 3.95, 6.57], [-4.56, 2.63, 8.51], [-2.28, 1.32, 9.23], [-4.56, 2.63, 11.24], [-2.28, 1.32, 12.0], [-4.56, 0.0, 14.0], [-4.56, 2.63, 17.32], [-2.28, 1.32, 19.32], [-4.56, 0.0, 20.08], [-2.32, 1.29, 22.17], [-2.24, 3.93, 22.86], [-4.6, 2.71, 24.9], [-4.56, 0.0, 6.57], [-0.0, 2.63, 8.51], [-4.56, -2.63, 9.23], [0.0, 2.63, 11.24], [-4.56, 5.26, 12.0], [-6.84, 3.95, 14.0], [0.0, 2.63, 17.32], [-4.56, 5.26, 19.32], [-6.84, 3.95, 20.08], [-4.53, 5.25, 22.13], [-4.6, -0.03, 22.88], [-6.83, -1.32, 24.83], [-0.0, 0.0, 6.57], [-2.28, -1.32, 8.51], [-6.83, 1.32, 9.23], [-2.28, 6.58, 11.24], [0.0, 5.26, 12.0], [-2.28, 3.95, 14.0], [-2.28, 6.58, 17.32], [0.0, 5.26, 19.32], [-2.28, 3.95, 20.08], [-6.82, 1.34, 22.13], [-6.83, -3.91, 22.87], [-2.22, 6.5, 24.89], [-3.39, 0.6, 38.03], [-6.21, 1.54, 38.3], [-3.98, 5.58, 38.3], [-5.1, 3.55, 36.2], [-4.5, -1.41, 36.19], [-5.69, 0.63, 36.19], [-3.38, 0.59, 34.11], [-6.23, 1.57, 34.13], [-3.96, 5.53, 34.13], [-5.09, 3.56, 32.13], [-4.53, -1.38, 32.1], [-5.65, 0.61, 32.1], [-3.39, 0.6, 30.06], [-6.22, 1.56, 30.05], [-3.98, 5.55, 30.06], [-5.07, 3.53, 28.17], [-4.51, -1.4, 27.97], [-5.77, 0.59, 27.97], [-6.81, -1.38, 38.03], [-2.79, 3.51, 38.3], [-0.56, 7.55, 38.3], [-1.68, 5.53, 36.2], [-1.09, 0.56, 36.19], [-2.27, 2.6, 36.19], [-6.8, -1.38, 34.11], [-2.81, 3.55, 34.13], [-0.54, 7.51, 34.13], [-1.68, 5.52, 32.13], [-1.12, 0.58, 32.1], [-2.24, 2.57, 32.1], [-6.8, -1.38, 30.1], [-2.79, 3.54, 30.06], [-0.55, 7.52, 30.05], [-1.7, 5.56, 28.17], [-1.0, 0.61, 27.97], [-2.26, 2.6, 27.97]], "largest_force_eV_per_A": 0.031}, "run_times": ["structure search with the learned potential PET-MAD and D3 (72 atoms): 86 s on 16 vCPUs (AMD EPYC).", "r²SCAN+rVV10 potentials and edges of a bulk crystal in our DFT code (6 atoms): 8 s on 16 vCPUs (AMD EPYC).", "HSE06 band edges of a bulk crystal in our DFT code (6 atoms): 45 s on 16 vCPUs (AMD EPYC).", "r²SCAN+rVV10 relaxation of a slab in our DFT code, 3 runs (36 to 72 atoms): 42 to 135 s each on 16 vCPUs (AMD EPYC, Intel Xeon).", "r²SCAN+rVV10 single point of a slab in our DFT code, 3 runs (36 to 72 atoms): 32 to 367 s each on 16 vCPUs (Intel Xeon)."]}